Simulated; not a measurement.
{"property": "binding of a point defect to a dislocation", "host": "Pt", "host_structure": "fcc", "dislocation": "1/2⟨110⟩ 60° dislocation", "burgers_vector": "1/2⟨110⟩, 2.77 Å long", "line": "⟨110⟩", "glide_plane": "{111}", "defect": "Re in place of Pt", "series": ["Substitutes for Pt, and its vacancy, at the 1/2⟨110⟩ 60° dislocation in Pt, by defect", "Re in place of Pt at the dislocations of Pt, by dislocation", "Substitutional Re at the 1/2⟨110⟩ 60° dislocation in fcc elements, by host"], "definition": "The defect's energy in the perfect crystal less that at its best place found at the core, each over the same cell without it, so that a positive value means attraction. The defect is defined by the atoms added and removed, and may take any shape.", "cell": "A periodic cell of 630 atoms, 8.3 Å long along the line, has two straight dislocations of opposite sign. Each lies 22 Å from the nearest other, and the cell was strained to cancel its mean normal stresses across the line, which leaves shear stresses of up to 0.9 GPa. Like dislocations repeat every 42 Å on a glide plane, which makes a split or spread core narrower than a lone one. One dislocation takes the defect.", "method": "Plane-wave PAW DFT in our DFT code, at 0 K, with no vibrations or spin–orbit coupling. Every run has a cutoff of 330 eV (the middle of its fade, and below the program's default for many elements), with our DFT code's larger frozen core for Pt, and Gaussian smearing of 0.25 eV. PBEsol relaxed the structures, at its own lattice. The values in r²SCAN and RPBE are single points on those, scaled to each one's own volume. Each supercell's energy follows our DFT code's search for lower electronic states, magnetic ones included. The reference is a perfect supercell of 243 atoms with the same length along the line. Forces are under 0.02 eV/Å, with the atoms over 11 Å across the line from the defect held, on a 1×1×2 k-mesh that is shifted by a quarter step. Half-shifted meshes of 2×2×8 and 3×3×8 in the two cells, run from the same moments with no new search, change PBEsol's binding by -0.02 eV, which is added to each method's value. They also decide between places within 0.08 eV.", "search": "At the core the learned potential PET-MAD made 37 relaxations, from unlike sites and from random leaps. DFT relaxed 6 structures: the lowest of those and some sites picked for their strain or bonding. The perfect crystal was searched likewise, with 1 in DFT.", "known_errors": "This kind of calculation narrowly missed its check against measurements. r²SCAN gave 9 of 13 bindings within a factor of 1.5 (median error 18%), while H in Al, N in Fe, O in Ta and Ag in Al were 36 to 70% too weak. Differences between like cases had 13 of 16 signs right, but a median error of 53%, where 50% was allowed. That covers only the hosts Al, Fe, Ni, Cu, Ag, Ta and W. In a test with embedded-atom potentials, this cell bound a vacancy 15% more strongly in Al and 26% more strongly in Cu than a cell over twice as wide. In 5 DFT repeats, a line at least half as long again changed the binding by 0.015 eV (3%) on average. In 11 random cases, a search twice as wide and from another seed changed none by over 0.03 eV (3%). On nine bindings in Al, Cu, Mo and W, eight of them in smaller cells, r²SCAN in VASP differed by 0.012 eV (2%) on average, and by at most 0.035 eV (9%). On 27 in Al, Nb and Ta it differed by 0.029 eV (4%) on average, and most for Fe, whose moments differed too: by 0.12 eV (14%) in Ta, and by 0.23 eV in Nb, where our DFT code found no binding. In 58 tests of r²SCAN, PBEsol and RPBE on small cells, these settings gave forces within 0.5% of those at 600 eV with the default cores.", "doubts": ["Some of these results are doubtful; see the notes after them."], "binding_energy_eV": {"PBEsol": -0.02, "r²SCAN": -0.03, "RPBE": -0.02}, "agreement": "At least one is within 0.03 eV of zero, so the sign is unsure. They span 0.01 eV, or 43% of their mean size.", "by_place": {"about": "PBEsol's binding at each unlike place that it relaxed, on the relaxations' mesh, plus the finer meshes' change of the best place's binding. So the other rows can be 0.1 eV off.", "columns": ["x from the core's middle (Å)", "y", "the clean site's volume (% over the crystal's)", "nearest atoms", "binding (eV)"], "rows": [[1.8, -5.0, -1.1, "12 Pt at 2.67–2.75 Å", -0.02], [-7.7, -11.7, -0.2, "12 Pt at 2.70–2.76 Å", -0.02, "between the dislocations"], [0.2, -0.3, -1.1, "12 Pt at 2.59–2.87 Å", -0.09], [-2.0, -0.5, -1.8, "11 Pt at 2.59–2.74 Å", -0.12], [2.5, -0.4, -0.4, "11 Pt at 2.59–2.81 Å", -0.19], [0.9, 2.0, 7.7, "12 Pt at 2.65–2.94 Å", -0.22]]}, "structures_in_PBEsol": {"about": "Of the main states. Atoms are given in Å from the guest, with z along the line, and at the core y normal to {111}. The crystal's nearest neighbours are 2.77 Å apart. A Löwdin charge depends on its basis, and suits only a comparison of the two places.", "clean_core": {"atoms_unlike_the_crystal's_by_common_neighbour_analysis_in_2.77_ang_of_line": {"hcp": 4, "other": 3}}, "at_the_core": {"ang_from_the_core's_middle": 5.3, "side": "the extra half-plane's (compressed)", "clean_site's_Voronoi_volume_percent_over_the_crystal's": -1.1, "nearest_atoms": "12 Pt at 2.67–2.75 Å", "ang_off_its_site": 0.01, "host_atoms_that_moved_over_0.3_bonds": 0, "Lowdin_charge_e": 0.22, "moment_added_to_the_cell_muB": 0.0, "atoms": ["Re 0.00 0.00 0.00", "Pt -2.32 -0.05 -1.33", "Pt 2.33 0.06 1.32", "Pt -2.31 -0.05 1.40", "Pt -0.79 2.23 -1.34", "Pt 0.79 -2.23 1.35", "Pt 2.33 0.07 -1.42", "Pt 0.01 -0.01 2.73", "Pt 0.78 -2.22 -1.39", "Pt 0.00 0.00 -2.74", "Pt 1.53 2.27 -0.03", "Pt -0.78 2.22 1.40", "Pt -1.54 -2.28 0.01", "Pt 3.16 -2.20 -0.07", "Pt -3.14 2.25 0.09", "Pt 1.56 2.33 2.75", "Pt -1.57 -2.34 -2.77", "Pt -1.57 -2.34 2.79", "Pt 1.56 2.33 -2.81"]}, "in_the_perfect_crystal": {"nearest_atoms": "12 Pt at 2.73 Å", "ang_off_its_site": 0.0, "host_atoms_that_moved_over_0.3_bonds": 0, "Lowdin_charge_e": 0.22, "moment_added_to_the_cell_muB": 0.0, "atoms": ["Re 0.00 0.00 0.00", "Pt 1.57 2.23 0.00", "Pt -2.36 0.00 -1.37", "Pt -1.57 -2.23 0.00", "Pt 2.36 0.00 1.37", "Pt -0.79 2.23 1.37", "Pt -0.79 2.23 -1.37", "Pt -2.36 0.00 1.37", "Pt 0.79 -2.23 1.37", "Pt 2.36 0.00 -1.37", "Pt 0.79 -2.23 -1.37", "Pt 0.00 0.00 2.73", "Pt 0.00 0.00 -2.73", "Pt -3.21 2.27 0.00", "Pt 3.21 -2.27 0.00", "Pt 1.61 2.28 -2.78", "Pt -1.61 -2.28 2.78", "Pt 1.61 2.27 2.78", "Pt -1.61 -2.28 -2.78"]}}, "notes_on_the_results": {"doubts": ["The defect is hardly bound or is repelled, so the value is only that of the best place tried, 5 Å from the core's middle, and would tend to zero farther out."]}, "run_times": ["PBEsol relaxation of the host alone in the dipole's cell, with a search for lower electronic states, in our DFT code (630 atoms): 167 s on one H200.", "a search of a defect's sites and shapes, with the learned potential PET-MAD, 2 runs (243 to 630 atoms): 99 to 189 s each on 16 vCPUs (Intel Xeon).", "PBEsol relaxation of the defect in the dipole's cell, with a search for lower electronic states, in our DFT code, 6 runs (630 atoms): 162 to 188 s each on one H100.", "PBEsol single point of the host alone in the dipole's cell, on a finer mesh, in our DFT code (630 atoms): 90 s on one H200.", "PBEsol single point of the defect in the dipole's cell, on a finer mesh, in our DFT code, 2 runs (630 atoms): 164 to 167 s each on one H100.", "r²SCAN single point of the defect in the dipole's cell, with a search for lower electronic states, in our DFT code (630 atoms): 278 s on one H100.", "r²SCAN single point of the host alone in the dipole's cell, with a search for lower electronic states, in our DFT code (630 atoms): 267 s on one H100.", "RPBE single point of the defect in the dipole's cell, with a search for lower electronic states, in our DFT code (630 atoms): 144 s on one H100.", "RPBE single point of the host alone in the dipole's cell, with a search for lower electronic states, in our DFT code (630 atoms): 136 s on one H100.", "PBEsol relaxation of the host alone in the perfect supercell, with a search for lower electronic states, in our DFT code (243 atoms): 576 s on 16 vCPUs (AMD EPYC).", "PBEsol relaxation of the defect in the perfect supercell, with a search for lower electronic states, in our DFT code (243 atoms): 27 s on one H100.", "PBEsol single point of the host alone in the perfect supercell, on a finer mesh, in our DFT code (243 atoms): 25 s on one H200.", "PBEsol single point of the defect in the perfect supercell, on a finer mesh, in our DFT code (243 atoms): 26 s on one H100.", "r²SCAN single point of the defect in the perfect supercell, with a search for lower electronic states, in our DFT code (243 atoms): 43 s on one H100.", "r²SCAN single point of the host alone in the perfect supercell, with a search for lower electronic states, in our DFT code (243 atoms): 1,167 s on 16 vCPUs (AMD EPYC).", "RPBE single point of the defect in the perfect supercell, with a search for lower electronic states, in our DFT code (243 atoms): 25 s on one H100.", "RPBE single point of the host alone in the perfect supercell, with a search for lower electronic states, in our DFT code (243 atoms): 668 s on 16 vCPUs (AMD EPYC)."]}